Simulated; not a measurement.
{"material": "F-43m SiGe(110) on P31c Si₃N₄(10-10)", "family": "junctions of semiconductors and insulators", "design": {"substrate": "Si3N4 P31c", "film": "SiGe", "fit": 1}, "method": "One abrupt interface between two stoichiometric slabs in vacuum, at 0 K, with the film strained to the substrate. Indices are on the axes of each space group's standard setting. Each crystal was relaxed beforehand in r²SCAN+rVV10 in VASP. The learned potential PET-MAD ranked its faces and endings, and with D3 chose the arrangement, and but for magnetic metals and some other magnets set the film's thinning and inner displacements and each slab's far face, which DFT holds as they are. r²SCAN+rVV10 in our DFT code (PAW, 480 eV, dipole correction) relaxed up to 6 Å on each side of the interface, and the same atoms of each slab alone, for up to three pairs of endings. The values are those of the pair with the highest work of separation less the cost of its two cuts, which is the potential's less what the bare slabs gain in DFT. Band edges are those of the unstrained bulk crystals in HSE06, plus any spin–orbit shift from r²SCAN in VASP, lined up by the atoms' potentials in each slab's middle, and followed to the interface along any field there.", "check_against_measurements": {"summary": "The valence offsets were compared with published measurements on 103 pairs, whatever face was measured, and the conduction offsets on 40, many of them derived from measured gaps. They were 0.91 and 0.93 eV off (root mean square). Half of the valence offsets were within 0.38 eV, but 19 missed by over 1 eV, and the worst by 3.9 eV. Sorted afterwards, those with a face that is said to be made neutral by a partly filled plane, or with a warning of a field, did no better than predicting no change, and those with a gap of over 6 eV were about 1.2 eV off. The work and the dipole are unchecked. About a fifth of the library was added after this comparison: most of its magnets, ordered alloys and semimetals, every crystal of over 24 atoms, and those with Pr, Nd or a noble gas.", "properties": {"valence offset": {"bar": "missed, with a mean error in a change of 0.92 eV, against a bar of 0.35 and 1.76 for predicting no change", "least_change_taken_as_resolved": "0.95 eV"}, "conduction offset": {"bar": "missed, with a mean error in a change of 0.70 eV, against a bar of 0.35 and 1.42 for predicting no change", "least_change_taken_as_resolved": "0.95 eV"}}}, "known_limit": "Our DFT code often warns that a k-mesh, which is shifted off Γ, lacks the crystal's symmetry. For 107 bulk crystals with that warning, the HSE06 gaps were within 0.1 eV of VASP's. Its effect on the slabs is untested.", "warnings": ["Only those faces of Si₃N₄ that have small cells were tried, so it may have one of lower energy.", "Nothing tests how far the two crystals would react in time, or whether this interface could be grown. Other faces, endings or oxygen contents can give very different values."], "caution": "Some of these results are doubtful; see the notes after them.", "substrate": {"formula": "Si3N4", "space_group": "P31c", "lattice_lengths_A": [7.744, 7.744, 5.614], "face": "(10-10)", "cells_in_the_ending": 1, "outer_planes_before_relaxing": "Si, SiN at 0.7 Å, N₄ at 1.2 Å, Si at 1.7 Å (the cut goes through a plane of Si₂, and leaves it partly filled, with Si)", "on_the_relaxed_bare_face": "each element's outermost atom lies at a depth of 0.0 Å for Si and 0.1 Å for N", "hse06_gap_eV": 6.14, "r2scan_rvv10_gap_without_spin_orbit_coupling_eV": 5.31, "spin_orbit_coupling_included": false, "bare_ionisation_energy_eV": 6.66, "bare_electron_affinity_eV": 0.52}, "film": {"formula": "SiGe", "space_group": "F-43m", "lattice_lengths_A": [5.53, 5.53, 5.53], "face": "(110)", "cells_in_the_ending": 1, "outer_planes_before_relaxing": "SiGe, SiGe at 2.0 Å", "on_the_relaxed_bare_face": "each element's outermost atom lies at a depth of 0.0 Å for Ge and 0.8 Å for Si", "note": "The lattice lengths are the unstrained crystal's, and the bare levels the strained film's.", "hse06_gap_eV": 1.01, "r2scan_rvv10_gap_without_spin_orbit_coupling_eV": 0.72, "spin_orbit_coupling_included": true, "bare_ionisation_energy_eV": 5.15, "bare_electron_affinity_eV": 4.14}, "fit": "2 cells of SiGe(110) on 1 of Si₃N₄(10-10), with [001] along [0001], in 43.5 Å² and 136 atoms; the film is strained by +1.5% and −1.0% in the plane and −0.2% along its normal", "values": {"valence_offset_eV": 2.23, "conduction_offset_eV": -2.91, "work_of_separation_J_per_m2": 2.53, "shortest_distance_across_A": 1.73, "interface_dipole_eV": 0.72, "alignment": "straddling (type I), with the lower conduction edge in SiGe and the higher valence edge in SiGe"}, "standard_errors": {"work_of_separation_J_per_m2": 0.1, "valence_offset_eV": 0.03, "conduction_offset_eV": 0.03, "interface_dipole_eV": 0.92, "shortest_distance_across_A": 0.02}, "definitions": {"valence_offset_eV": "The film's valence edge less the substrate's.", "conduction_offset_eV": "The film's conduction edge less the substrate's.", "work_of_separation_J_per_m2": "The energy to part the interface into two relaxed slabs, with the film still strained.", "shortest_distance_across_A": "The shortest distance between an atom of the substrate and one of the film.", "interface_dipole_eV": "How far joining raises the film's levels against the substrate's, from where a common vacuum level puts them.", "standard_errors": "Rough allowances for tied endings, a field in a slab, charge in r²SCAN's bands or a semimetal's gap on the k-mesh. They aren't statistical, and leave out the method's own error."}, "search": ["the learned potential PET-MAD, with D3's dispersion, relaxed 32 placings of 2 pairs of endings, and has a work of separation of 2.49 J/m² for this one", "Si₃N₄ ends, before relaxing and in one cell of its face, in Si, SiN at 0.7 Å, N₄ at 1.2 Å, Si at 1.7 Å (the cut goes through a plane of Si₂, and leaves it partly filled, with Si)", "SiGe ends, before relaxing and in one cell of its face, in SiGe, SiGe at 2.0 Å", "the far face of SiGe, away from the interface, is capped with hydrogen, which the count of atoms includes"], "other_endings": ["in the same DFT with Si₃N₄ ending in N₂, Si₂N at 0.5 Å, Si at 1.1 Å, Si at 1.7 Å (the cut goes through a plane of N₄, and leaves it partly filled, with N₂), which ranks 0.04 J/m² behind: valence offset +2.17 eV, conduction offset −2.97 eV, dipole −1.12 eV and work of separation 2.72 J/m², with a bare ionisation energy of 8.44 eV for Si₃N₄ and Si–N nearest across (its joined cell's furthest atom, of Ge, moved 0.80 Å; less sure, for states deep in a bare slab's gap and a rearranged bare slab)", "another pair of endings ties with the first, in this ranking or in the potential's alone, so its values could have come first"], "bonding": "shortest distance across 1.73 Å (Si–N, the film's atom first); contacts within 1.17 times their covalent radii and 0.7 Å of both atoms' shortest: Si–N 4.6 per nm² at 1.73–1.76 Å, Si–Si 2.3 per nm² at 2.32 Å, Ge–Si 2.3 per nm² at 2.42 Å", "structure": {"cell_A": [[5.614, 0.0, 0.0], [0.0, 7.744, 0.0], [0.0, 0.0, 57.6]], "symbols": "Si Si N N N N N Si Si Si Si N N N N N N Si Si Si Si N N N N N Si Si Si Si N N N N N Si Si Si Si N N N N N N Si Si Si Si N N N N N Si Si Si Si N N N N N Si Si Si Si N N N N N N Si Si Si Si N N N N N Si Si Ge Si Ge Si Ge Si Ge Si Ge Si Ge Si Ge Si Ge Si Ge Si Ge Si Ge Si Ge Si H H Ge Si Ge Si Ge Si Ge Si Ge Si Ge Si Ge Si Ge Si Ge Si Ge Si Ge Si Ge Si H H", "substrate_atoms": 84, "positions_from_the_learned_potential_A": [[5.57, 0.75, 6.98], [2.64, 2.34, 7.61], [1.6, 1.05, 7.13], [4.28, 1.63, 7.46], [2.19, 3.83, 7.26], [0.08, 6.88, 7.48], [2.95, 6.31, 7.83], [1.68, 7.31, 8.09], [4.45, 6.42, 8.6], [4.41, 1.58, 9.27], [2.66, 4.72, 8.58], [4.35, 4.86, 9.27], [2.89, 2.3, 9.43], [1.59, 7.73, 9.76], [4.46, 7.7, 9.77], [0.17, 2.43, 9.76], [1.47, 4.97, 9.89], [5.58, 4.11, 10.2], [1.6, 1.61, 10.29], [1.62, 6.41, 10.84], [4.44, 7.4, 11.44], [0.22, 6.51, 11.86], [3.02, 6.5, 11.84], [5.3, 3.87, 11.93], [1.53, 1.69, 12.01], [4.34, 1.16, 12.31], [5.61, 2.3, 12.58], [5.61, 5.22, 12.97], [2.81, 1.35, 13.13], [2.81, 6.17, 13.52], [1.53, 5.03, 13.79], [4.34, 5.56, 14.09], [2.49, 7.74, 14.17], [0.22, 2.66, 14.27], [3.02, 2.63, 14.29], [1.64, 3.56, 14.7], [4.45, 2.56, 15.28], [4.45, 5.5, 15.83], [2.81, 0.22, 15.85], [4.34, 1.03, 16.1], [3.02, 6.32, 16.38], [1.64, 3.87, 16.4], [4.45, 3.87, 16.4], [0.22, 6.32, 16.43], [1.53, 1.03, 16.71], [5.61, 0.22, 16.95], [1.64, 5.5, 16.98], [1.64, 2.56, 17.53], [4.45, 3.56, 18.1], [0.22, 2.63, 18.52], [3.02, 2.66, 18.54], [5.3, 0.0, 18.64], [1.53, 5.56, 18.72], [4.34, 5.03, 19.02], [5.61, 6.17, 19.29], [5.61, 1.35, 19.68], [2.81, 5.22, 19.84], [2.81, 2.3, 20.22], [1.53, 1.16, 20.5], [4.33, 1.68, 20.79], [2.49, 3.88, 20.89], [0.23, 6.52, 20.97], [3.04, 6.5, 21.0], [1.65, 7.42, 21.39], [4.46, 6.44, 21.99], [4.45, 1.64, 22.52], [2.83, 4.1, 22.57], [4.35, 4.93, 22.85], [3.03, 2.46, 23.1], [1.63, 7.74, 23.07], [4.49, 0.02, 23.11], [0.22, 2.5, 23.08], [1.58, 4.92, 23.47], [0.03, 4.11, 23.68], [1.61, 1.63, 23.62], [1.66, 6.47, 24.25], [4.49, 7.43, 24.81], [0.22, 6.46, 25.22], [2.94, 6.87, 25.32], [5.36, 3.84, 25.39], [1.45, 1.57, 25.34], [4.32, 1.12, 25.79], [5.6, 2.25, 26.07], [2.65, 0.66, 26.18], [4.89, 3.0, 49.35], [3.53, 4.94, 49.37], [2.11, 1.06, 47.44], [0.71, 3.0, 47.44], [4.92, 2.99, 45.49], [3.51, 1.06, 45.5], [2.11, 1.05, 43.55], [0.7, 2.99, 43.55], [4.92, 2.99, 41.6], [3.51, 1.05, 41.6], [2.11, 1.05, 39.65], [0.7, 2.99, 39.65], [4.92, 2.99, 37.69], [3.51, 1.05, 37.69], [2.11, 1.05, 35.74], [0.7, 2.99, 35.74], [4.92, 2.99, 33.79], [3.51, 1.05, 33.79], [2.08, 1.04, 31.91], [0.69, 3.02, 31.82], [4.78, 3.0, 29.93], [3.52, 0.94, 30.01], [1.79, 0.55, 28.44], [0.73, 2.65, 28.21], [0.15, 3.0, 50.62], [2.67, 4.94, 50.59], [4.89, 6.87, 49.35], [3.53, 1.06, 49.37], [2.11, 4.93, 47.44], [0.71, 6.87, 47.44], [4.92, 6.86, 45.49], [3.51, 4.93, 45.5], [2.11, 4.93, 43.55], [0.7, 6.86, 43.55], [4.92, 6.86, 41.6], [3.51, 4.93, 41.6], [2.11, 4.93, 39.65], [0.7, 6.86, 39.65], [4.92, 6.86, 37.69], [3.51, 4.93, 37.69], [2.11, 4.93, 35.74], [0.7, 6.86, 35.74], [4.92, 6.86, 33.79], [3.51, 4.93, 33.79], [2.17, 4.95, 31.77], [0.7, 6.83, 31.84], [5.12, 6.92, 29.74], [3.49, 5.02, 29.67], [2.25, 4.46, 27.59], [0.19, 5.16, 26.42], [0.15, 6.87, 50.62], [2.67, 1.06, 50.59]], "relaxed_positions_A": [[5.57, 0.75, 6.98], [2.64, 2.34, 7.61], [1.6, 1.05, 7.13], [4.28, 1.63, 7.46], [2.19, 3.83, 7.26], [0.08, 6.88, 7.48], [2.95, 6.31, 7.83], [1.68, 7.31, 8.09], [4.45, 6.42, 8.6], [4.41, 1.58, 9.27], [2.66, 4.72, 8.58], [4.35, 4.86, 9.27], [2.89, 2.3, 9.43], [1.59, 7.73, 9.76], [4.46, 7.7, 9.77], [0.17, 2.43, 9.76], [1.47, 4.97, 9.89], [5.58, 4.11, 10.2], [1.6, 1.61, 10.29], [1.62, 6.41, 10.84], [4.44, 7.4, 11.44], [0.22, 6.51, 11.86], [3.02, 6.5, 11.84], [5.3, 3.87, 11.93], [1.53, 1.69, 12.01], [4.34, 1.16, 12.31], [5.61, 2.3, 12.58], [5.61, 5.22, 12.97], [2.81, 1.35, 13.13], [2.81, 6.17, 13.52], [1.53, 5.03, 13.79], [4.34, 5.56, 14.09], [2.49, 7.74, 14.17], [0.22, 2.66, 14.27], [3.02, 2.63, 14.29], [1.64, 3.56, 14.7], [4.45, 2.56, 15.28], [4.45, 5.5, 15.83], [2.81, 0.22, 15.85], [4.34, 1.03, 16.1], [3.02, 6.32, 16.38], [1.64, 3.87, 16.4], [4.45, 3.87, 16.4], [0.22, 6.32, 16.43], [1.53, 1.03, 16.71], [5.61, 0.22, 16.95], [1.64, 5.5, 16.98], [1.64, 2.56, 17.53], [4.45, 3.56, 18.1], [0.22, 2.63, 18.52], [3.02, 2.66, 18.54], [5.3, 0.0, 18.64], [1.53, 5.56, 18.72], [4.34, 5.03, 19.02], [5.61, 6.17, 19.29], [5.61, 1.35, 19.68], [2.81, 5.22, 19.84], [2.81, 2.3, 20.22], [1.53, 1.16, 20.5], [4.33, 1.68, 20.8], [2.5, 3.88, 20.89], [0.22, 6.52, 20.97], [3.04, 6.5, 21.0], [1.64, 7.42, 21.39], [4.46, 6.44, 22.0], [4.44, 1.64, 22.53], [2.82, 4.1, 22.58], [4.34, 4.93, 22.86], [3.02, 2.46, 23.1], [1.63, 7.74, 23.07], [4.49, 0.02, 23.12], [0.21, 2.5, 23.09], [1.57, 4.91, 23.47], [0.02, 4.11, 23.69], [1.61, 1.63, 23.64], [1.66, 6.47, 24.25], [4.48, 7.44, 24.83], [0.22, 6.46, 25.23], [2.93, 6.86, 25.32], [5.37, 3.84, 25.41], [1.44, 1.56, 25.36], [4.3, 1.12, 25.83], [5.6, 2.24, 26.1], [2.64, 0.63, 26.22], [4.94, 3.0, 49.37], [3.57, 4.94, 49.39], [2.16, 1.06, 47.47], [0.75, 3.0, 47.47], [4.97, 2.99, 45.52], [3.56, 1.06, 45.52], [2.16, 1.06, 43.57], [0.75, 2.99, 43.57], [4.96, 2.99, 41.62], [3.56, 1.06, 41.62], [2.16, 1.06, 39.67], [0.75, 2.99, 39.67], [4.96, 2.99, 37.72], [3.56, 1.06, 37.72], [2.16, 1.06, 35.77], [0.75, 2.99, 35.77], [4.96, 2.99, 33.82], [3.56, 1.06, 33.82], [2.12, 1.04, 31.93], [0.71, 3.01, 31.83], [4.77, 2.99, 29.96], [3.51, 0.93, 29.99], [1.73, 0.48, 28.47], [0.74, 2.63, 28.26], [0.2, 3.0, 50.64], [2.72, 4.94, 50.61], [4.94, 6.87, 49.37], [3.57, 1.07, 49.39], [2.16, 4.93, 47.47], [0.75, 6.87, 47.47], [4.97, 6.87, 45.52], [3.56, 4.93, 45.52], [2.16, 4.93, 43.57], [0.75, 6.86, 43.57], [4.96, 6.86, 41.62], [3.56, 4.93, 41.62], [2.16, 4.93, 39.67], [0.75, 6.86, 39.67], [4.96, 6.86, 37.72], [3.56, 4.93, 37.72], [2.16, 4.93, 35.77], [0.75, 6.86, 35.77], [4.96, 6.86, 33.82], [3.56, 4.93, 33.82], [2.2, 4.94, 31.8], [0.75, 6.84, 31.86], [5.17, 6.95, 29.78], [3.53, 5.03, 29.7], [2.2, 4.48, 27.67], [0.22, 5.17, 26.42], [0.2, 6.88, 50.64], [2.72, 1.07, 50.61]], "largest_force_eV_per_A": 0.037}, "notes_on_the_results": {"warnings": ["Alone, the slab of Si₃N₄ has states deep in its gap, as a face that isn't fully reconstructed does. Its bare levels, the dipole and the work may therefore be far from a real surface's, and so may the line-up where the crystals hardly bond.", "Alone, the slab of SiGe has states deep in its gap, as a face that isn't fully reconstructed does. Its bare levels, the dipole and the work may therefore be far from a real surface's, and so may the line-up where the crystals hardly bond.", "The joined cell has rearranged, moving an atom of Si in SiGe by 2.4 Å, and another search could end elsewhere.", "The crystals have begun to react or mix, and the values include that. These atoms have lost at least half of their shortest bonds to their own crystal, and are bonded to the other: 1 Si of SiGe (from Ge to N)."]}, "run_times": ["structure search with the learned potential PET-MAD and D3 (136 atoms): 323 s on 16 vCPUs (Intel Xeon).", "r²SCAN+rVV10 potentials and edges of a bulk crystal in our DFT code, 2 runs (2 to 28 atoms): 3 to 8 s each on 16 vCPUs (AMD EPYC).", "HSE06 band edges of a bulk crystal in our DFT code, 2 runs (2 to 28 atoms): 4 to 12 s each on 16 vCPUs (AMD EPYC).", "r²SCAN+rVV10 relaxation of a slab in our DFT code, 5 runs (52 to 136 atoms): 34 to 220 s each on 16 vCPUs (AMD EPYC, Intel Xeon).", "r²SCAN+rVV10 single point of a slab in our DFT code, 5 runs (52 to 136 atoms): 28 to 131 s each on 16 vCPUs (AMD EPYC)."]}